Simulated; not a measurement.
{"reaction": "TaH3Cl2 + BH3 → TaH4Cl + BH2Cl", "what": "Exchange of ligands in the gas: Cl on Ta changes places with H on the B of BH3.", "about": "One reaction of two uncharged molecules in the gas. The first is a precursor for atomic layer or chemical vapour deposition, a fragment of one or the product of its earlier exchanges, and the other a co-reactant, etchant, by-product or radical that it may meet. Such reactions run where doses overlap, and are only analogues of those on a surface. The reaction was listed by rule, so the same pair may react faster in another way, and its molecules may never have been made. Each is taken as a monomer, though some, such as BH3 and many of Al's, dimerise. Formulas show which atoms are joined, and no multiple bonds.", "method": {"program": "PySCF 2.15.1, in Gaussian basis sets with density fitting. Elements beyond Kr have scalar-relativistic core potentials, and lighter ones no relativity.", "search": "The learned potential OrbMol-v2 searched each molecule's shapes, conformers and spins. It sought the path from random guesses with the bonds half made, and by drawing the free molecules together, and followed each saddle down on both sides. Isomers of one complex are taken to interconvert freely.", "structures": "The lowest few forms of each molecule and the lowest path's saddles were relaxed in ωB97X-D3(BJ), in def2-TZVP with def2-SVP on C and H. So were that path's intermediates, and the reactants' complex and the deepest one where the potential binds them by over 34 kJ/mol, in one whole spin. That functional also gave the harmonic vibrations (by finite differences), the dipoles, the Mayer bond orders and the Hirshfeld charges, whose free atoms are spherical, spin-restricted Hartree–Fock ones.", "energies": "Single points on those structures in def2-TZVPD, with no counterpoise correction. ωB97M-V is the main method, and each molecule has the spin that is lowest in it. Open shells are unrestricted, and so is a singlet saddle, pair's complex or molecule with a partly filled d shell, where ωB97X-D3(BJ) finds that lower. Those states were tested for stability only in that functional, from which the others start. The d⁰ molecules of Cr, Ru and Os were tested too, unless a doubt says otherwise, but are taken as open shells only where all four functionals prefer that by 8 kJ/mol or more, since exact exchange favours it. Other singlet molecules are restricted and untested. r²SCAN has no exact exchange, and usually puts barriers too low. Spin–orbit coupling is left out, but for the levels of free O, OH and halogen atoms, which are from separate first-order PBE0 runs in our DFT code.", "CCSD(T)": "On restricted Hartree–Fock orbitals with a frozen core, in def2-TZVPP, plus MP2's change on going to def2-QZVPP. It isn't extrapolated to a complete basis. Transition metals' outer s and p shells, and the d shells of Ga to Br and In to I, are correlated in these valence bases with no counterpoise correction, which overbinds their saddles and complexes (by up to 26 kJ/mol, or 39%, in a few tests in MP2).", "thermal_terms": "Ideal gases at 1 bar, of rigid rotors with unscaled harmonic vibrations, each in one conformer. The entropy of modes under about 100 cm⁻¹ is damped by Grimme's formula. All the methods share these terms.", "rates": "Transition-state theory from the free reactants over each saddle, with Eckart's tunnelling. That is in series with their meeting, as hard spheres 5 Å across, and with the products' parting, by detailed balance with such a meeting (or for a single product, with its falling apart at kT/h). They're forward rates, in the limit of high pressure, with any complex in a steady state. An error of 10 kJ/mol changes one eightfold at 300 °C. The shared entropies' error can be tenfold too, and isn't in the spread."}, "known_errors": ["Against measurements on small molecules, ωB97M-V missed three of our five marks. Its reaction enthalpies are off by 7 kJ/mol on average (8%) in 27 cases with no transition metal, which passed, and by 20 (24%) in 14 with one, which missed. Its 16 rates of abstraction are off threefold on average, which passed. Its 12 other rates are off twentyfold, and their changes between like cases by 106%, which missed. The worst are its only two of transition metals: Ti(NMe2)4 with NH3 is ten million times too slow, for no known reason, and Fe(CO)4 with H2, which changes spin, 20,000 times too fast. Its 20 activation energies are off by 7 kJ/mol (42%), which missed. In that order CCSD(T), which lacks that Ti case, is off by 6%, 16%, elevenfold, eightfold and 21%. Four more cases have no calculated rate. Nearly all the rates are of silanes and germanes, and none is of Mo, W, Ru, Rh or Ir, nor of an exchange between centres, a silylation, an addition to an oxo or a transfer of O.", "In 47 random cases with a rate, most of them small, a separate search from other random starts gave one over ten times higher in 1 (2%), by 300,000 times, and over ten times lower in 2.", "DFT refines only the potential's lowest saddle for a stage, unless that fails. "], "molecules": {"TaH3Cl2": {"spin": "singlet", "reacting_bonds": ["Ta–Cl 2.26 Å, order 1.21"], "charges_e": ["Ta +0.52"], "dipole_D": 1.25, "symmetry_number": 2}, "BH3": {"spin": "singlet", "reacting_bonds": ["B–H 1.20 Å, order 0.98"], "charges_e": ["B +0.18"], "dipole_D": 0.0, "symmetry_number": 6}, "TaH4Cl": {"spin": "singlet", "reacting_bonds": ["Ta–H 1.76 Å, order 0.97"], "charges_e": ["Ta +0.59"], "dipole_D": 1.27, "symmetry_number": 4}, "BH2Cl": {"spin": "singlet", "reacting_bonds": ["B–Cl 1.74 Å, order 1.32"], "charges_e": ["B +0.17"], "dipole_D": 0.64, "symmetry_number": 2}}, "reaction_enthalpy_at_298_K_kJ_mol": {"ωB97M-V": 104.0, "PW6B95-D3(BJ)": 107.9, "PBE0-D3(BJ)": 107.6, "r²SCAN-D4": 112.4, "CCSD(T)": 119.0, "range": "15.0 kJ/mol, 14% of their mean size", "signs": "agree"}, "of_which_zero_point_kJ_mol": -5.3, "reaction_entropy_at_298_K_J_mol_K": 20.1, "ωB97M-V_reaction_free_energy_at_1_bar_kJ_mol": {"100 °C": 96.4, "200 °C": 94.3, "300 °C": 92.1, "400 °C": 89.8}, "paths": [{"whole_spin": "singlet", "tries": 64, "path": "The lowest found. A lower one may exist.", "stages": [{"no_barrier": "On the potential the free reactants can fall together into the products' complex with no barrier. ωB97X-D3(BJ) single points at 23 places on that approach, from +1 to -102 kJ/mol over those molecules in their lowest spins, show none over 4 kJ/mol, though one between two of them wouldn't show, and that functional and basis tend to bind more than ωB97M-V does."}], "lowest_complexes_found": [{"what": "the reactants' complex", "enthalpy_over_the_free_reactants_at_298_K_kJ_mol": {"ωB97M-V": -190.4, "PW6B95-D3(BJ)": -211.4, "PBE0-D3(BJ)": -215.0, "r²SCAN-D4": -213.6, "range": "24.6 kJ/mol, 12% of their mean size", "signs": "agree"}, "entropy_at_298_K_J_mol_K": -162.6, "parting": ["Ta–Cl 2.29 Å, order 1.16", "B–H 1.27 Å, order 0.63"], "forming": ["Ta–H 2.01 Å, order 0.31", "B–Cl 3.48 Å, order 0.00"], "other_bonds_between_the_two": ["Ta–B 2.20 Å, order 0.65", "Ta–H 2.01 Å, order 0.31", "H–B 1.27 Å, order 0.61"], "charge_on_the_first_reactants_atoms_e": 0.05}]}], "rates": {"no_saddle": "The methods enter only by the reaction's free energy, so their agreement says nothing of the rate's error.", "°C": [100, 200, 300, 400], "log10_rate_constant_cm3_per_molecule_and_s": {"ωB97M-V": [-23.0, -19.8, -17.8, -16.3], "PW6B95-D3(BJ)": [-23.5, -20.2, -18.1, -16.6], "PBE0-D3(BJ)": [-23.5, -20.2, -18.1, -16.6], "r²SCAN-D4": [-24.1, -20.7, -18.5, -16.9], "CCSD(T)": [-25.1, -21.5, -19.1, -17.5], "range": [2.1, 1.7, 1.3, 1.2]}, "ωB97M-V_log10_chance_per_collision": [-13.7, -10.6, -8.6, -7.2], "ωB97M-V_limited_at_300_°C_by": "the products' parting, so this is only a ceiling, and the need to line up can make the real rate far lower"}, "doubts": ["Some of these results are doubtful; see the notes after them."], "notes_on_the_results": {"doubts": ["At 100 °C and 1 bar a complex's free energy in ωB97M-V is 130 kJ/mol under both the free reactants' and the products'. So once collisions have cooled it the pair can be held there, and the products may come far more slowly than this rate, which counts only free reactants."]}, "run_times": ["search over shapes, conformers and spins, with the learned potential OrbMol-v2, 4 runs (4 to 6 atoms): 12 to 15 s each on 4 vCPUs (AMD EPYC, Intel Xeon).", "ωB97X-D3(BJ) relaxations and vibrations, and single points in four functionals, in PySCF, 4 runs (4 to 6 atoms): 14 to 171 s each on 4 vCPUs (AMD EPYC).", "search for forms with the ligands in other places, with the learned potential OrbMol-v2, 2 runs (6 atoms): 18 to 27 s each on 4 vCPUs (AMD EPYC, Intel Xeon).", "ωB97X-D3(BJ) relaxations and vibrations, and single points in four functionals, in PySCF, 2 runs (6 atoms): 75 to 126 s each on 8 vCPUs (AMD EPYC, Intel Xeon).", "search for a reaction's path, with the learned potential OrbMol-v2 (10 atoms): 131 s on 16 vCPUs (AMD EPYC).", "ωB97X-D3(BJ) single points along a path, in PySCF (10 atoms): 97 s on 8 vCPUs (AMD EPYC).", "ωB97X-D3(BJ) relaxation of a complex, its vibrations, and single points in four functionals, in PySCF (10 atoms): 230 s on 8 vCPUs (AMD EPYC).", "CCSD(T) in a triple-zeta basis, and MP2 in that and a quadruple-zeta one, in PySCF (6 atoms): 83 s on 8 vCPUs (AMD EPYC).", "CCSD(T) in a triple-zeta basis, and MP2 in that and a quadruple-zeta one, in PySCF, 3 runs (4 to 6 atoms): 5 to 66 s each on 4 vCPUs (AMD EPYC)."]}